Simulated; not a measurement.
{"material": "I4₁/amd LuVO₄(100) on P3₁21 Te(10-10)", "family": "junctions of semiconductors and insulators", "design": {"substrate": "Te", "film": "LuVO4", "fit": 1}, "method": "One abrupt interface between two stoichiometric slabs in vacuum, at 0 K, with the film strained to the substrate. Indices are on the axes of each space group's standard setting. Each crystal was relaxed beforehand in r²SCAN+rVV10 in VASP. The learned potential PET-MAD ranked its faces and endings, and with D3 chose the arrangement, and but for magnetic metals and some other magnets set the film's thinning and inner displacements and each slab's far face, which DFT holds as they are. r²SCAN+rVV10 in our DFT code (PAW, 480 eV, dipole correction) relaxed up to 6 Å on each side of the interface, and the same atoms of each slab alone, for up to three pairs of endings. The values are those of the pair with the highest work of separation less the cost of its two cuts, which is the potential's. Band edges are those of the unstrained bulk crystals in HSE06, plus any spin–orbit shift from r²SCAN in VASP, lined up by the atoms' potentials in each slab's middle, and followed to the interface along any field there.", "check_against_measurements": {"summary": "The valence offsets were compared with published measurements on 103 pairs, whatever face was measured, and the conduction offsets on 40, many of them derived from measured gaps. They were 0.91 and 0.93 eV off (root mean square). Half of the valence offsets were within 0.38 eV, but 19 missed by over 1 eV, and the worst by 3.9 eV. Sorted afterwards, those with a face that is said to be made neutral by a partly filled plane, or with a warning of a field, did no better than predicting no change, and those with a gap of over 6 eV were about 1.2 eV off. The work and the dipole are unchecked. About a fifth of the library was added after this comparison: most of its magnets, ordered alloys and semimetals, every crystal of over 24 atoms, and those with Pr, Nd or a noble gas.", "properties": {"valence offset": {"bar": "missed, with a mean error in a change of 0.92 eV, against a bar of 0.35 and 1.76 for predicting no change", "least_change_taken_as_resolved": "0.95 eV"}, "conduction offset": {"bar": "missed, with a mean error in a change of 0.70 eV, against a bar of 0.35 and 1.42 for predicting no change", "least_change_taken_as_resolved": "0.95 eV"}}}, "known_limit": "Where our DFT code holds a lanthanide's 4f shell in the core, it uses pslibrary's PAW files with an added f projector. That projector was set by agreement with VASP, so a repeat in VASP isn't wholly independent.", "warnings": ["The 4f electrons of Lu are held in the core, as for a trivalent atom, by pslibrary's PAW files with an added f projector that was set by agreement with VASP.", "Nothing tests whether the two crystals would react, or whether this interface could be grown. Other faces, endings or oxygen contents can give very different values."], "substrate": {"formula": "Te", "space_group": "P3_121", "lattice_lengths_A": [4.467, 4.467, 5.95], "face": "(10-10)", "cells_in_the_ending": 1, "outer_planes_before_relaxing": "Te, Te at 1.0 Å, Te at 2.1 Å", "hse06_gap_eV": 0.41, "r2scan_rvv10_gap_without_spin_orbit_coupling_eV": 0.34, "spin_orbit_coupling_included": true, "bare_ionisation_energy_eV": 4.7, "bare_electron_affinity_eV": 4.29}, "film": {"formula": "LuVO4", "space_group": "I4_1/amd", "lattice_lengths_A": [6.945, 6.945, 6.195], "face": "(100)", "cells_in_the_ending": 1, "outer_planes_before_relaxing": "O₂, Lu₂V₂O₄ at 1.3 Å, O₂ at 2.6 Å", "note": "The lattice lengths are the unstrained crystal's, and the bare levels the strained film's.", "hse06_gap_eV": 4.42, "r2scan_rvv10_gap_without_spin_orbit_coupling_eV": 3.26, "spin_orbit_coupling_included": true, "bare_ionisation_energy_eV": 8.91, "bare_electron_affinity_eV": 4.49}, "fit": "2 cells of LuVO₄(100) on 3 of Te(10-10), with [001] along [0001], in 79.7 Å² and 198 atoms; the film is strained by −3.5% and −4.0% in the plane and +2.3% along its normal", "values": {"valence_offset_eV": -3.54, "conduction_offset_eV": 0.47, "work_of_separation_J_per_m2": 0.35, "shortest_distance_across_A": 3.13, "interface_dipole_eV": 0.67, "alignment": "straddling (type I), with the lower conduction edge in Te and the higher valence edge in Te"}, "standard_errors": {}, "definitions": {"valence_offset_eV": "The film's valence edge less the substrate's.", "conduction_offset_eV": "The film's conduction edge less the substrate's.", "work_of_separation_J_per_m2": "The energy to part the interface into two relaxed slabs, with the film still strained.", "shortest_distance_across_A": "The shortest distance between an atom of the substrate and one of the film.", "interface_dipole_eV": "How far joining raises the film's levels against the substrate's, from where a common vacuum level puts them."}, "search": ["the learned potential PET-MAD, with D3's dispersion, relaxed 32 placings, and has a work of separation of 0.33 J/m² for this one", "Te ends, before relaxing and in one cell of its face, in Te, Te at 1.0 Å, Te at 2.1 Å", "LuVO₄ ends, before relaxing and in one cell of its face, in O₂, Lu₂V₂O₄ at 1.3 Å, O₂ at 2.6 Å"], "other_endings": [], "bonding": "shortest distance across 3.13 Å (O–Te, the film's atom first); contacts within 1.17 times their covalent radii and 0.7 Å of both atoms' shortest: Lu–Te 3.8 per nm² at 3.49–3.73 Å", "structure": {"cell_A": [[0.0, 5.95, 0.0], [-13.4, 0.0, 0.0], [0.0, 0.0, 57.6]], "symbols": "Te Te Te Te Te Te Te Te Te Te Te Te Te Te Te Te Te Te Te Te Te Te Te Te Te Te Te Te Te Te Te Te Te Te Te Te Te Te Te Te Te Te Te Te Te Te Te Te Te Te Te Te Te Te O O Lu Lu V V O O O O O O O O Lu Lu V V O O O O O O O O Lu Lu V V O O O O O O O O Lu Lu V V O O O O O O O O Lu Lu V V O O O O O O O O Lu Lu V V O O O O O O O O Lu Lu V V O O O O O O O O Lu Lu V V O O O O O O O O Lu Lu V V O O O O O O O O Lu Lu V V O O O O O O O O Lu Lu V V O O O O O O O O Lu Lu V V O O O O O O", "substrate_atoms": 54, "positions_from_the_learned_potential_A": [[-6.18, 5.84, 6.87], [-7.86, 1.9, 7.78], [-6.12, 3.88, 8.9], [-8.36, 5.94, 10.79], [-5.65, 1.98, 11.81], [-8.34, 3.97, 12.83], [-6.11, 0.0, 14.65], [-7.88, 1.98, 15.67], [-6.11, 3.97, 16.7], [-8.34, 0.0, 18.52], [-5.65, 1.98, 19.54], [-8.34, 3.97, 20.57], [-6.11, 0.0, 22.38], [-7.88, 1.98, 23.41], [-6.13, 3.97, 24.43], [-8.47, 0.09, 26.4], [-5.63, 2.03, 27.31], [-8.63, 4.03, 28.36], [-1.72, 5.84, 6.87], [-3.4, 1.9, 7.78], [-1.65, 3.88, 8.9], [-3.89, 5.94, 10.79], [-1.18, 1.98, 11.81], [-3.87, 3.97, 12.83], [-1.64, 0.0, 14.65], [-3.42, 1.98, 15.67], [-1.64, 3.97, 16.7], [-3.87, 0.0, 18.52], [-1.18, 1.98, 19.54], [-3.87, 3.97, 20.57], [-1.64, 0.0, 22.38], [-3.42, 1.98, 23.41], [-1.65, 3.98, 24.44], [-3.89, 0.11, 26.19], [-1.36, 2.04, 27.3], [-3.92, 4.04, 28.19], [-10.65, 5.84, 6.87], [-12.33, 1.9, 7.78], [-10.58, 3.88, 8.9], [-12.83, 5.94, 10.79], [-10.12, 1.98, 11.81], [-12.81, 3.97, 12.83], [-10.57, 0.0, 14.65], [-12.35, 1.98, 15.67], [-10.57, 3.97, 16.7], [-12.81, 0.0, 18.52], [-10.12, 1.98, 19.54], [-12.81, 3.97, 20.57], [-10.57, 0.0, 22.38], [-12.35, 1.98, 23.41], [-10.59, 3.97, 24.44], [-12.94, 0.09, 26.3], [-10.32, 2.04, 27.31], [-12.98, 4.0, 28.25], [-6.6, 3.66, 50.73], [-3.24, 4.64, 50.72], [-9.95, 0.47, 49.32], [-6.6, 1.88, 49.33], [-6.59, 4.81, 49.54], [-9.94, 3.49, 49.53], [-7.86, 0.0, 49.57], [-8.68, 2.34, 49.58], [-5.33, 0.01, 49.59], [-4.51, 2.35, 49.58], [-9.94, 4.43, 48.1], [-6.59, 3.87, 48.11], [-9.95, 0.84, 47.18], [-6.59, 1.52, 47.18], [-6.6, 3.47, 45.88], [-9.94, 4.84, 45.88], [-9.95, 1.87, 45.83], [-6.58, 0.49, 45.84], [-4.52, 2.96, 45.85], [-5.31, 5.34, 45.86], [-8.66, 2.95, 45.83], [-7.88, 5.37, 45.84], [-6.54, 1.49, 44.49], [-9.99, 0.87, 44.49], [-6.66, 3.85, 43.65], [-3.17, 4.46, 43.65], [-9.93, 0.48, 42.3], [-6.61, 1.88, 42.3], [-6.58, 4.84, 42.29], [-9.96, 3.47, 42.3], [-7.85, 5.93, 42.29], [-8.69, 2.38, 42.29], [-5.29, 5.94, 42.3], [-4.55, 2.37, 42.3], [-9.89, 4.47, 40.94], [-6.64, 3.84, 40.94], [-10.01, 0.87, 40.1], [-6.52, 1.49, 40.1], [-6.58, 3.45, 38.74], [-9.96, 4.85, 38.75], [-9.93, 1.87, 38.74], [-6.61, 0.49, 38.75], [-4.5, 2.96, 38.74], [-5.34, 5.35, 38.74], [-8.64, 2.96, 38.75], [-7.9, 5.35, 38.75], [-6.54, 1.49, 37.39], [-9.99, 0.87, 37.39], [-6.66, 3.85, 36.55], [-3.17, 4.46, 36.55], [-9.95, 0.49, 35.18], [-6.59, 1.87, 35.19], [-6.59, 4.85, 35.21], [-9.94, 3.47, 35.2], [-7.87, 5.94, 35.13], [-8.66, 2.37, 35.12], [-5.31, 5.93, 35.27], [-4.52, 2.39, 35.23], [-10.01, 4.5, 33.87], [-6.52, 3.82, 33.88], [-10.07, 0.89, 32.97], [-6.47, 1.46, 32.97], [-6.58, 3.45, 31.75], [-9.94, 4.86, 31.71], [-9.95, 1.84, 31.56], [-6.58, 0.53, 31.55], [-4.51, 2.95, 31.43], [-5.33, 5.32, 31.39], [-8.67, 2.96, 31.68], [-7.85, 5.34, 31.64], [-6.7, 1.67, 30.35], [-9.84, 0.72, 30.35], [-13.3, 3.66, 50.73], [-9.94, 4.64, 50.72], [-3.25, 0.47, 49.32], [-13.3, 1.88, 49.33], [-13.29, 4.81, 49.54], [-3.24, 3.49, 49.53], [-1.16, 0.0, 49.57], [-1.98, 2.34, 49.58], [-12.03, 0.01, 49.59], [-11.21, 2.35, 49.58], [-3.24, 4.43, 48.1], [-13.29, 3.87, 48.11], [-3.25, 0.84, 47.18], [-13.29, 1.52, 47.18], [-13.3, 3.47, 45.88], [-3.24, 4.84, 45.88], [-3.25, 1.87, 45.83], [-13.28, 0.49, 45.84], [-11.22, 2.96, 45.85], [-12.01, 5.34, 45.86], [-1.96, 2.95, 45.83], [-1.18, 5.37, 45.84], [-13.24, 1.49, 44.49], [-3.29, 0.87, 44.49], [-13.36, 3.85, 43.65], [-9.87, 4.46, 43.65], [-3.23, 0.48, 42.3], [-13.31, 1.88, 42.3], [-13.28, 4.84, 42.29], [-3.26, 3.47, 42.3], [-1.15, 5.93, 42.29], [-1.99, 2.38, 42.29], [-11.99, 5.94, 42.3], [-11.25, 2.37, 42.3], [-3.19, 4.47, 40.94], [-13.34, 3.84, 40.94], [-3.31, 0.87, 40.1], [-13.22, 1.49, 40.1], [-13.28, 3.45, 38.74], [-3.26, 4.85, 38.75], [-3.23, 1.87, 38.74], [-13.31, 0.49, 38.75], [-11.2, 2.96, 38.74], [-12.04, 5.35, 38.74], [-1.94, 2.96, 38.75], [-1.2, 5.35, 38.75], [-13.24, 1.49, 37.39], [-3.29, 0.87, 37.39], [-13.36, 3.85, 36.55], [-9.87, 4.46, 36.55], [-3.25, 0.51, 35.16], [-13.29, 1.87, 35.18], [-13.3, 4.85, 35.2], [-3.24, 3.48, 35.2], [-1.18, 5.94, 35.14], [-1.96, 2.38, 35.12], [-12.02, 5.93, 35.25], [-11.23, 2.39, 35.26], [-3.29, 4.5, 33.85], [-13.25, 3.83, 33.86], [-3.26, 0.89, 32.9], [-13.25, 1.49, 32.93], [-13.28, 3.46, 31.7], [-3.25, 4.85, 31.68], [-3.23, 1.83, 31.48], [-13.29, 0.53, 31.53], [-11.2, 2.99, 31.36], [-12.02, 5.34, 31.46], [-1.97, 2.98, 31.44], [-1.17, 5.35, 31.55], [-13.3, 1.64, 30.29], [-3.22, 0.7, 30.26]], "relaxed_positions_A": [[-6.18, 5.84, 6.87], [-7.86, 1.9, 7.78], [-6.12, 3.88, 8.9], [-8.36, 5.94, 10.79], [-5.65, 1.98, 11.81], [-8.34, 3.97, 12.83], [-6.11, 0.0, 14.65], [-7.88, 1.98, 15.67], [-6.11, 3.97, 16.7], [-8.34, 0.0, 18.52], [-5.65, 1.98, 19.54], [-8.34, 3.97, 20.57], [-6.11, 0.0, 22.38], [-7.88, 1.98, 23.41], [-6.12, 3.97, 24.43], [-8.41, 0.07, 26.34], [-5.64, 2.02, 27.27], [-8.54, 4.03, 28.33], [-1.72, 5.84, 6.87], [-3.4, 1.9, 7.78], [-1.65, 3.88, 8.9], [-3.89, 5.94, 10.79], [-1.18, 1.98, 11.81], [-3.87, 3.97, 12.83], [-1.64, 0.0, 14.65], [-3.42, 1.98, 15.67], [-1.64, 3.97, 16.7], [-3.87, 0.0, 18.52], [-1.18, 1.98, 19.54], [-3.87, 3.97, 20.57], [-1.64, 0.0, 22.38], [-3.42, 1.98, 23.41], [-1.65, 3.97, 24.44], [-3.88, 0.09, 26.19], [-1.31, 2.01, 27.27], [-3.95, 4.05, 28.2], [-10.65, 5.84, 6.87], [-12.33, 1.9, 7.78], [-10.58, 3.88, 8.9], [-12.83, 5.94, 10.79], [-10.12, 1.98, 11.81], [-12.81, 3.97, 12.83], [-10.57, 0.0, 14.65], [-12.35, 1.98, 15.67], [-10.57, 3.97, 16.7], [-12.81, 0.0, 18.52], [-10.12, 1.98, 19.54], [-12.81, 3.97, 20.57], [-10.57, 0.0, 22.38], [-12.35, 1.98, 23.41], [-10.59, 3.97, 24.44], [-12.9, 0.06, 26.29], [-10.22, 2.03, 27.28], [-12.93, 3.98, 28.24], [-6.6, 3.67, 50.68], [-3.24, 4.64, 50.68], [-9.95, 0.47, 49.28], [-6.59, 1.89, 49.28], [-6.59, 4.81, 49.49], [-9.94, 3.5, 49.48], [-7.86, 0.01, 49.53], [-8.68, 2.35, 49.53], [-5.33, 0.01, 49.55], [-4.51, 2.36, 49.53], [-9.94, 4.44, 48.05], [-6.59, 3.88, 48.06], [-9.95, 0.84, 47.13], [-6.59, 1.53, 47.13], [-6.6, 3.48, 45.84], [-9.94, 4.84, 45.83], [-9.95, 1.87, 45.79], [-6.58, 0.5, 45.79], [-4.52, 2.97, 45.8], [-5.31, 5.35, 45.81], [-8.66, 2.95, 45.79], [-7.87, 5.37, 45.79], [-6.54, 1.5, 44.44], [-9.99, 0.87, 44.44], [-6.66, 3.85, 43.61], [-3.17, 4.47, 43.6], [-9.93, 0.48, 42.25], [-6.6, 1.88, 42.25], [-6.58, 4.85, 42.25], [-9.95, 3.47, 42.25], [-7.85, 5.94, 42.24], [-8.69, 2.38, 42.24], [-5.29, 5.94, 42.25], [-4.54, 2.38, 42.26], [-9.89, 4.47, 40.89], [-6.64, 3.85, 40.89], [-10.01, 0.88, 40.06], [-6.52, 1.49, 40.05], [-6.58, 3.46, 38.7], [-9.95, 4.86, 38.7], [-9.93, 1.87, 38.7], [-6.6, 0.5, 38.7], [-4.5, 2.96, 38.69], [-5.34, 5.36, 38.69], [-8.64, 2.97, 38.7], [-7.89, 5.35, 38.71], [-6.54, 1.5, 37.34], [-9.99, 0.87, 37.34], [-6.66, 3.85, 36.5], [-3.17, 4.47, 36.5], [-9.95, 0.49, 35.13], [-6.58, 1.88, 35.14], [-6.59, 4.86, 35.17], [-9.93, 3.46, 35.16], [-7.87, 5.96, 35.11], [-8.66, 2.36, 35.11], [-5.31, 5.94, 35.22], [-4.52, 2.38, 35.2], [-9.98, 4.51, 33.83], [-6.54, 3.81, 33.85], [-10.03, 0.89, 32.95], [-6.51, 1.48, 32.95], [-6.58, 3.46, 31.72], [-9.94, 4.86, 31.68], [-9.95, 1.84, 31.54], [-6.59, 0.53, 31.54], [-4.51, 2.97, 31.47], [-5.33, 5.32, 31.43], [-8.67, 2.98, 31.63], [-7.85, 5.33, 31.61], [-6.67, 1.67, 30.34], [-9.87, 0.71, 30.34], [-13.3, 3.67, 50.68], [-9.94, 4.64, 50.68], [-3.25, 0.47, 49.28], [-13.29, 1.89, 49.28], [-13.29, 4.81, 49.49], [-3.24, 3.5, 49.48], [-1.16, 0.01, 49.53], [-1.98, 2.35, 49.53], [-12.03, 0.01, 49.55], [-11.21, 2.36, 49.53], [-3.24, 4.44, 48.05], [-13.29, 3.88, 48.06], [-3.25, 0.84, 47.13], [-13.29, 1.53, 47.13], [-13.3, 3.48, 45.84], [-3.24, 4.84, 45.83], [-3.25, 1.87, 45.79], [-13.28, 0.5, 45.79], [-11.22, 2.97, 45.8], [-12.01, 5.35, 45.81], [-1.96, 2.95, 45.79], [-1.17, 5.37, 45.79], [-13.24, 1.5, 44.44], [-3.29, 0.87, 44.44], [-13.36, 3.85, 43.61], [-9.87, 4.47, 43.6], [-3.23, 0.48, 42.25], [-13.3, 1.88, 42.25], [-13.28, 4.85, 42.25], [-3.25, 3.47, 42.25], [-1.15, 5.94, 42.24], [-1.99, 2.38, 42.24], [-11.99, 5.94, 42.25], [-11.24, 2.38, 42.26], [-3.19, 4.47, 40.89], [-13.34, 3.85, 40.89], [-3.31, 0.88, 40.06], [-13.22, 1.49, 40.05], [-13.28, 3.46, 38.7], [-3.25, 4.86, 38.7], [-3.23, 1.87, 38.7], [-13.3, 0.5, 38.7], [-11.2, 2.96, 38.69], [-12.04, 5.36, 38.69], [-1.94, 2.97, 38.7], [-1.19, 5.35, 38.71], [-13.24, 1.5, 37.34], [-3.29, 0.87, 37.34], [-13.36, 3.85, 36.5], [-9.87, 4.47, 36.5], [-3.24, 0.5, 35.11], [-13.29, 1.88, 35.12], [-13.3, 4.86, 35.16], [-3.23, 3.47, 35.16], [-1.17, 5.96, 35.12], [-1.96, 2.37, 35.11], [-12.01, 5.95, 35.2], [-11.22, 2.38, 35.21], [-3.28, 4.51, 33.82], [-13.26, 3.82, 33.83], [-3.26, 0.88, 32.91], [-13.26, 1.51, 32.93], [-13.28, 3.47, 31.68], [-3.25, 4.85, 31.67], [-3.23, 1.84, 31.49], [-13.29, 0.53, 31.53], [-11.2, 3.01, 31.39], [-12.02, 5.34, 31.49], [-1.97, 3.0, 31.47], [-1.16, 5.34, 31.55], [-13.29, 1.65, 30.3], [-3.22, 0.7, 30.28]], "largest_force_eV_per_A": 0.063}, "notes_on_the_results": {"warnings": ["In the slab of LuVO₄, the elements' potentials have shifted from the bulk's by amounts that differ by 0.44 eV, and their mean places its edges."]}, "run_times": ["structure search with the learned potential PET-MAD and D3 (198 atoms): 422 s on 16 vCPUs (AMD EPYC).", "r²SCAN+rVV10 potentials and edges of a bulk crystal in our DFT code (3 atoms): 4 s on 16 vCPUs (AMD EPYC).", "HSE06 band edges of a bulk crystal in our DFT code (3 atoms): 7 s on 16 vCPUs (AMD EPYC).", "r²SCAN+rVV10 potentials and edges of a bulk crystal in our DFT code (12 atoms): 6 s on 16 vCPUs (AMD EPYC).", "HSE06 band edges of a bulk crystal in our DFT code (12 atoms): 53 s on 16 vCPUs (AMD EPYC).", "r²SCAN+rVV10 relaxation of a slab in our DFT code, 3 runs (144 to 198 atoms): 1,035 to 5,443 s each on 16 vCPUs (AMD EPYC).", "r²SCAN+rVV10 single point of a slab in our DFT code, 2 runs (144 to 198 atoms): 973 to 2,197 s each on 16 vCPUs (AMD EPYC, Intel Xeon).", "r²SCAN+rVV10 relaxation of a slab in our DFT code (54 atoms): 70 s on 16 vCPUs (AMD EPYC).", "r²SCAN+rVV10 single point of a slab in our DFT code (54 atoms): 31 s on 16 vCPUs (AMD EPYC)."]}